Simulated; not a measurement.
{"formula": "Y2Pt6Sn", "space_group": "C2/m", "property": "electric field gradients and quadrupole couplings", "method": {"name": "r²SCAN", "program": "dft", "known_error": "These runs use's own PAW data, which differ from the ground state's."}, "notes": ["The gradients are for atoms at rest. Vzz is the tensor's principal value of largest size. A site's number counts its element's sites in the structure's order.", "Spin–orbit coupling is left out, which can move the gradients at and beside Pt and Sn. In our tests it moved some heavy elements' by next to nothing, and Bi's in Bi₂Se₃ by over half."], "caution": "Some of these results are doubtful; see the notes after them.", "values": {"sites": {"Y": {"Vzz_1e21_V_per_m2": 3.83, "asymmetry": 0.01}, "Pt1": {"Vzz_1e21_V_per_m2": -11.4, "asymmetry": 0.82, "Vzz_axis": "at 61° to its shortest bond (to Sn)"}, "Pt2": {"Vzz_1e21_V_per_m2": -18.2, "asymmetry": 0.86, "Vzz_axis": "at 58° to its shortest bond (to Sn)"}, "Sn": {"Vzz_1e21_V_per_m2": -15.0, "asymmetry": 0.11}}}, "structure": {"cell": {"a": 9.7, "b": 5.649, "c": 6.394, "beta": 103.43}, "sites": [["Y", "4i", 0.356, 0, 0.1489], ["Pt", "4i", 0.1245, 0, 0.685], ["Pt", "8j", 0.1349, 0.2615, 0.3196], ["Sn", "2a", 0, 0, 0]], "relaxed_in": "r²SCAN", "starting_structure": "a guess, made by putting other elements into a known structure and scaling its cell"}, "ground_state": {"method": "r²SCAN", "program": "dft", "energy_above_hull_meV_per_atom": 53, "magnetic_order": "none"}, "notes_on_the_results": {"notes": ["By Löwdin's projections in the DFT code, Pt1's d orbitals hold 9.02 electrons, and dxy + dx²−y² − (dxz + dyz)/2 − dz² is +0.03, with z along the axis of Vzz; Pt2's d orbitals hold 9.05 electrons, and dxy + dx²−y² − (dxz + dyz)/2 − dz² is +0.08, with z along the axis of Vzz. These counts move charge from anions to cations, so they compare only between sites with like neighbours, and to about 0.03 electron. A positive imbalance makes Vzz more positive, but uneven p orbitals, which aren't counted, often outweigh it.", "The gradient at Pt1 and Pt2 is what is left of large parts that cancel.", "At Y and Sn, a coarser mesh of k-points may change the gradient by up to a quarter, or by 0.04 × 10²¹ V/m² where it is small.", "We haven't compared a gradient at Pt1 and Pt2 with measurement, so the known error doesn't cover it.", "Where the asymmetry is near 1, Vzz's sign and axis say little."]}, "run_times": {"this_property": ["r²SCAN single point with electric field gradients (9 atoms, 2,475 k-points): 30 s on 16 vCPUs (AMD EPYC).", "r²SCAN single point with electric field gradients on a coarser k-mesh as a check (9 atoms, 1,200 k-points): 3.5 min on 4 vCPUs (Intel Xeon).", "r²SCAN single point (9 atoms, 540 k-points): 15 s on 16 vCPUs (AMD EPYC).", "Together these used 26 vCPU-minutes."]}}